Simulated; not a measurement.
{"material": "Pm-3m LaAlO₃(110) on P4₂/mnm ZnF₂(110)", "family": "junctions of semiconductors and insulators", "design": {"substrate": "ZnF2", "film": "LaAlO3 Pm-3m", "fit": 1}, "method": "One abrupt interface between two stoichiometric slabs in vacuum, at 0 K, with the film strained to the substrate. Indices are on the axes of each space group's standard setting. Each crystal was relaxed beforehand in r²SCAN+rVV10 in VASP. The learned potential PET-MAD ranked its faces and endings, and with D3 chose the arrangement, and but for magnetic metals and some other magnets set the film's thinning and inner displacements and each slab's far face, which DFT holds as they are. r²SCAN+rVV10 in our DFT code (PAW, 480 eV, dipole correction) relaxed up to 6 Å on each side of the interface, and the same atoms of each slab alone, for up to three pairs of endings. The values are those of the pair with the highest work of separation less the cost of its two cuts, which is the potential's less what the bare slabs gain in DFT. Band edges are those of the unstrained bulk crystals in HSE06, plus any spin–orbit shift from r²SCAN in VASP, lined up by the atoms' potentials in each slab's middle, and followed to the interface along any field there.", "check_against_measurements": {"summary": "The valence offsets were compared with published measurements on 103 pairs, whatever face was measured, and the conduction offsets on 40, many of them derived from measured gaps. They were 0.91 and 0.93 eV off (root mean square). Half of the valence offsets were within 0.38 eV, but 19 missed by over 1 eV, and the worst by 3.9 eV. Sorted afterwards, those with a face that is said to be made neutral by a partly filled plane, or with a warning of a field, did no better than predicting no change, and those with a gap of over 6 eV were about 1.2 eV off. The work and the dipole are unchecked. About a fifth of the library was added after this comparison: most of its magnets, ordered alloys and semimetals, every crystal of over 24 atoms, and those with Pr, Nd or a noble gas.", "properties": {"valence offset": {"bar": "missed, with a mean error in a change of 0.92 eV, against a bar of 0.35 and 1.76 for predicting no change", "least_change_taken_as_resolved": "0.95 eV"}, "conduction offset": {"bar": "missed, with a mean error in a change of 0.70 eV, against a bar of 0.35 and 1.42 for predicting no change", "least_change_taken_as_resolved": "0.95 eV"}}}, "warnings": ["Nothing tests how far the two crystals would react in time, or whether this interface could be grown. Other faces, endings or oxygen contents can give very different values."], "caution": "Some of these results are doubtful; see the notes after them.", "substrate": {"formula": "ZnF2", "space_group": "P4_2/mnm", "lattice_lengths_A": [4.683, 4.683, 3.132], "face": "(110)", "cells_in_the_ending": 1, "outer_planes_before_relaxing": "F, Zn₂F₂ at 1.3 Å, F at 2.6 Å", "on_the_relaxed_bare_face": "each element's outermost atom lies at a depth of 0.0 Å for F and 1.1 Å for Zn", "hse06_gap_eV": 6.15, "r2scan_rvv10_gap_without_spin_orbit_coupling_eV": 4.2, "spin_orbit_coupling_included": true, "bare_ionisation_energy_eV": 10.36, "bare_electron_affinity_eV": 4.21}, "film": {"formula": "LaAlO3", "space_group": "Pm-3m", "lattice_lengths_A": [3.775, 3.775, 3.775], "face": "(110)", "cells_in_the_ending": 1, "outer_planes_before_relaxing": "O, LaAlO at 1.3 Å, O₂ at 2.7 Å (the cut goes through a plane of O₂, and leaves it partly filled, with O)", "on_the_relaxed_bare_face": "each element's outermost atom lies at a depth of 0.0 Å for O, 0.9 Å for La and 1.1 Å for Al", "note": "The lattice lengths are the unstrained crystal's, and the bare levels the strained film's.", "hse06_gap_eV": 4.87, "r2scan_rvv10_gap_without_spin_orbit_coupling_eV": 4.0, "spin_orbit_coupling_included": true, "bare_ionisation_energy_eV": 7.31, "bare_electron_affinity_eV": 2.44}, "fit": "3 cells of LaAlO₃(110) on 3 of ZnF₂(110), with [1-11] along [1-10], in 62.2 Å² and 213 atoms; the film is strained by +1.6% and +1.3% in the plane and −0.5% along its normal", "values": {"valence_offset_eV": 2.12, "conduction_offset_eV": 0.84, "work_of_separation_J_per_m2": 1.74, "shortest_distance_across_A": 1.85, "interface_dipole_eV": -0.93, "alignment": "staggered (type II), with the lower conduction edge in ZnF₂ and the higher valence edge in LaAlO₃"}, "standard_errors": {}, "definitions": {"valence_offset_eV": "The film's valence edge less the substrate's.", "conduction_offset_eV": "The film's conduction edge less the substrate's.", "work_of_separation_J_per_m2": "The energy to part the interface into two relaxed slabs, with the film still strained.", "shortest_distance_across_A": "The shortest distance between an atom of the substrate and one of the film.", "interface_dipole_eV": "How far joining raises the film's levels against the substrate's, from where a common vacuum level puts them."}, "search": ["the learned potential PET-MAD, with D3's dispersion, relaxed 32 placings, and has a work of separation of 1.87 J/m² for this one", "ZnF₂ ends, before relaxing and in one cell of its face, in F, Zn₂F₂ at 1.3 Å, F at 2.6 Å", "LaAlO₃ ends, before relaxing and in one cell of its face, in O, LaAlO at 1.3 Å, O₂ at 2.7 Å (the cut goes through a plane of O₂, and leaves it partly filled, with O)"], "other_endings": [], "bonding": "shortest distance across 1.85 Å (Al–F, the film's atom first); contacts within 1.17 times their covalent radii and 0.7 Å of both atoms' shortest: Al–F 4.8 per nm² at 1.85–2.04 Å, O–Zn 8.0 per nm² at 1.93–2.09 Å, La–F 8.0 per nm² at 2.52–2.98 Å", "structure": {"cell_A": [[0.0, 6.623, 0.0], [-9.396, 0.0, 0.0], [0.0, 0.0, 51.2]], "symbols": "F Zn Zn F F F F Zn Zn F F F F Zn Zn F F F F Zn Zn F F F F Zn Zn F F F F Zn Zn F F F F Zn Zn F F F F Zn Zn F F F F Zn Zn F F F F Zn Zn F F F F Zn Zn F F F F Zn Zn F F F F Zn Zn F F F F Zn Zn F F F F Zn Zn F F F F Zn Zn F F F F Zn Zn F F F F Zn Zn F F F O La Al O O O La Al O O O La Al O O O La Al O O O La Al O O O La Al O O O La Al O O O La Al O O O La Al O O O La Al O O O La Al O O O La Al O O O La Al O O O La Al O O O La Al O O O La Al O O O La Al O O O La Al O O O La Al O O O La Al O O O La Al O O", "substrate_atoms": 108, "positions_from_the_learned_potential_A": [[-6.26, 6.62, 6.75], [-6.26, 3.31, 8.12], [-4.7, 0.0, 7.89], [-4.69, 2.09, 7.9], [-4.7, 4.54, 7.92], [-6.26, 0.01, 9.32], [-6.26, 3.31, 10.08], [-6.26, 6.62, 11.32], [-4.7, 3.31, 11.4], [-4.7, 5.31, 11.36], [-4.7, 1.31, 11.36], [-6.26, 3.31, 12.66], [-6.26, 0.0, 13.36], [-6.26, 3.31, 14.67], [-4.7, 0.0, 14.67], [-4.7, 2.01, 14.67], [-4.7, 4.62, 14.67], [-6.26, 0.0, 15.97], [-6.26, 3.31, 16.67], [-6.26, 0.0, 17.98], [-4.7, 3.31, 17.98], [-4.7, 5.32, 17.98], [-4.7, 1.31, 17.98], [-6.26, 3.31, 19.29], [-6.26, 0.0, 19.99], [-6.26, 3.35, 21.3], [-4.72, 0.04, 21.24], [-4.69, 2.05, 21.41], [-4.75, 4.62, 21.28], [-6.26, 0.01, 22.6], [-6.28, 3.72, 23.57], [-6.23, 0.23, 24.61], [-4.66, 3.38, 24.64], [-4.66, 5.5, 24.84], [-4.55, 1.37, 24.17], [-7.95, 4.0, 26.29], [-3.13, 6.62, 6.75], [-3.13, 3.31, 8.12], [-1.56, 0.0, 7.89], [-1.56, 2.09, 7.9], [-1.56, 4.54, 7.92], [-3.13, 0.01, 9.32], [-3.13, 3.31, 10.08], [-3.13, 6.62, 11.32], [-1.56, 3.31, 11.4], [-1.56, 5.31, 11.36], [-1.56, 1.31, 11.36], [-3.13, 3.31, 12.66], [-3.13, 0.0, 13.36], [-3.13, 3.31, 14.67], [-1.57, 0.0, 14.67], [-1.57, 2.01, 14.67], [-1.57, 4.62, 14.67], [-3.13, 0.0, 15.97], [-3.13, 3.31, 16.67], [-3.13, 0.0, 17.98], [-1.57, 3.31, 17.98], [-1.57, 5.32, 17.98], [-1.57, 1.31, 17.98], [-3.13, 3.31, 19.29], [-3.13, 0.0, 19.99], [-3.12, 3.39, 21.3], [-1.55, 6.6, 21.23], [-1.65, 1.99, 21.27], [-1.46, 4.58, 21.32], [-3.14, 6.28, 22.46], [-3.1, 3.57, 23.35], [-3.12, 6.52, 24.36], [-1.95, 2.92, 24.97], [-2.22, 6.29, 26.23], [-1.82, 1.24, 23.99], [-5.22, 1.96, 26.41], [-9.39, 6.62, 6.75], [-9.39, 3.31, 8.12], [-7.83, 0.0, 7.89], [-7.83, 2.09, 7.9], [-7.83, 4.54, 7.92], [-0.0, 0.01, 9.32], [-9.4, 3.31, 10.08], [-9.4, 6.62, 11.32], [-7.83, 3.31, 11.4], [-7.83, 5.31, 11.36], [-7.83, 1.31, 11.36], [0.0, 3.31, 12.66], [0.0, 0.0, 13.36], [0.0, 3.31, 14.67], [-7.83, 0.0, 14.67], [-7.83, 2.01, 14.67], [-7.83, 4.62, 14.67], [0.0, 0.0, 15.97], [0.0, 3.31, 16.67], [0.0, 0.0, 17.98], [-7.83, 3.31, 17.98], [-7.83, 5.32, 17.98], [-7.83, 1.31, 17.98], [0.0, 3.31, 19.29], [0.0, 0.0, 19.99], [-0.01, 3.18, 21.25], [-7.83, 6.6, 21.28], [-7.73, 2.01, 21.28], [-7.88, 4.58, 21.51], [-0.01, 0.19, 22.55], [-9.28, 2.86, 23.27], [-9.26, 0.98, 24.46], [-8.18, 4.04, 24.3], [-8.08, 5.96, 24.41], [-7.47, 1.86, 24.9], [-0.76, 4.47, 25.07], [-0.2, 2.08, 44.45], [-7.48, 1.76, 43.51], [-1.07, 0.85, 43.38], [-9.05, 6.16, 43.51], [-1.99, 6.18, 42.31], [-0.45, 1.73, 41.93], [-9.01, 6.22, 40.78], [-8.99, 2.93, 40.81], [-7.41, 1.85, 40.81], [-0.33, 1.9, 39.39], [-1.9, 6.3, 39.54], [-1.16, 4.04, 38.15], [-1.16, 0.73, 38.15], [-8.99, 6.25, 38.15], [-1.94, 6.25, 36.82], [-0.38, 1.83, 36.82], [-8.99, 6.25, 35.49], [-2.72, 5.14, 35.49], [-1.16, 4.04, 35.49], [-0.38, 1.83, 34.17], [-1.94, 6.25, 34.17], [-1.16, 4.04, 32.84], [-1.16, 0.73, 32.84], [-8.99, 6.25, 32.84], [-1.96, 6.25, 31.52], [-0.38, 1.83, 31.52], [-9.0, 6.26, 30.17], [-2.71, 5.14, 30.19], [-1.14, 4.04, 30.23], [-0.35, 1.85, 28.85], [-1.87, 6.19, 28.86], [-1.11, 4.09, 27.59], [-1.18, 0.77, 27.54], [-9.04, 6.21, 27.55], [-0.51, 1.85, 26.18], [-3.34, 4.29, 44.45], [-1.21, 3.97, 43.51], [-4.2, 3.06, 43.38], [-2.79, 1.74, 43.51], [-5.12, 1.76, 42.31], [-3.58, 3.93, 41.93], [-2.74, 1.81, 40.78], [-2.72, 5.14, 40.81], [-1.15, 4.06, 40.81], [-3.46, 4.11, 39.39], [-5.04, 1.88, 39.54], [-4.29, 6.25, 38.15], [-4.29, 2.94, 38.15], [-2.72, 1.83, 38.15], [-5.07, 1.83, 36.82], [-3.51, 4.04, 36.82], [-2.72, 1.83, 35.49], [-5.86, 0.73, 35.49], [-4.29, 6.25, 35.49], [-3.51, 4.04, 34.17], [-5.07, 1.83, 34.17], [-4.29, 6.25, 32.84], [-4.29, 2.94, 32.84], [-2.72, 1.83, 32.84], [-5.06, 1.82, 31.54], [-3.51, 4.04, 31.51], [-2.73, 1.82, 30.18], [-5.88, 0.74, 30.23], [-4.29, 6.23, 30.16], [-3.39, 4.05, 28.83], [-5.11, 1.84, 28.9], [-4.39, 6.24, 27.6], [-4.23, 2.94, 27.6], [-2.8, 1.7, 27.75], [-3.36, 3.68, 26.13], [-6.47, 6.49, 44.45], [-4.34, 6.17, 43.51], [-7.33, 5.27, 43.38], [-5.92, 3.95, 43.51], [-8.25, 3.97, 42.31], [-6.71, 6.14, 41.93], [-5.88, 4.02, 40.78], [-5.86, 0.73, 40.81], [-4.28, 6.27, 40.81], [-6.59, 6.31, 39.39], [-8.17, 4.09, 39.54], [-7.42, 1.83, 38.15], [-7.42, 5.14, 38.15], [-5.86, 4.04, 38.15], [-8.21, 4.04, 36.82], [-6.64, 6.25, 36.82], [-5.86, 4.04, 35.49], [-8.99, 2.94, 35.49], [-7.42, 1.83, 35.49], [-6.64, 6.25, 34.17], [-8.21, 4.04, 34.17], [-7.42, 1.83, 32.84], [-7.42, 5.14, 32.84], [-5.86, 4.04, 32.84], [-8.19, 4.06, 31.51], [-6.61, 6.27, 31.58], [-5.88, 4.03, 30.18], [-8.98, 2.94, 30.19], [-7.43, 1.86, 30.25], [-6.73, 6.25, 29.0], [-8.22, 4.03, 28.82], [-7.49, 1.77, 27.48], [-7.36, 5.21, 27.58], [-5.75, 4.15, 27.72], [-6.52, 6.43, 26.5]], "relaxed_positions_A": [[-6.26, 6.62, 6.75], [-6.26, 3.31, 8.12], [-4.7, 0.0, 7.89], [-4.69, 2.09, 7.9], [-4.7, 4.54, 7.92], [-6.26, 0.01, 9.32], [-6.26, 3.31, 10.08], [-6.26, 6.62, 11.32], [-4.7, 3.31, 11.4], [-4.7, 5.31, 11.36], [-4.7, 1.31, 11.36], [-6.26, 3.31, 12.66], [-6.26, 0.0, 13.36], [-6.26, 3.31, 14.67], [-4.7, 0.0, 14.67], [-4.7, 2.01, 14.67], [-4.7, 4.62, 14.67], [-6.26, 0.0, 15.97], [-6.26, 3.31, 16.67], [-6.26, 0.0, 17.98], [-4.7, 3.31, 17.98], [-4.7, 5.32, 17.98], [-4.7, 1.31, 17.98], [-6.26, 3.31, 19.29], [-6.26, 0.0, 19.99], [-6.26, 3.33, 21.35], [-4.72, 0.03, 21.26], [-4.69, 2.03, 21.38], [-4.75, 4.61, 21.23], [-6.26, 0.03, 22.6], [-6.28, 3.62, 23.51], [-6.23, 0.22, 24.62], [-4.66, 3.34, 24.66], [-4.7, 5.45, 24.77], [-4.53, 1.32, 24.17], [-7.92, 4.01, 26.29], [-3.13, 6.62, 6.75], [-3.13, 3.31, 8.12], [-1.56, 0.0, 7.89], [-1.56, 2.09, 7.9], [-1.56, 4.54, 7.92], [-3.13, 0.01, 9.32], [-3.13, 3.31, 10.08], [-3.13, 6.62, 11.32], [-1.56, 3.31, 11.4], [-1.56, 5.31, 11.36], [-1.56, 1.31, 11.36], [-3.13, 3.31, 12.66], [-3.13, 0.0, 13.36], [-3.13, 3.31, 14.67], [-1.57, 0.0, 14.67], [-1.57, 2.01, 14.67], [-1.57, 4.62, 14.67], [-3.13, 0.0, 15.97], [-3.13, 3.31, 16.67], [-3.13, 0.0, 17.98], [-1.57, 3.31, 17.98], [-1.57, 5.32, 17.98], [-1.57, 1.31, 17.98], [-3.13, 3.31, 19.29], [-3.13, 0.0, 19.99], [-3.12, 3.38, 21.33], [-1.55, 6.6, 21.26], [-1.65, 1.98, 21.22], [-1.47, 4.57, 21.28], [-3.14, 6.24, 22.46], [-3.09, 3.53, 23.34], [-3.11, 6.45, 24.37], [-1.94, 2.88, 24.99], [-2.24, 6.3, 26.21], [-1.81, 1.18, 23.97], [-5.25, 2.06, 26.34], [-9.39, 6.62, 6.75], [-9.39, 3.31, 8.12], [-7.83, 0.0, 7.89], [-7.83, 2.09, 7.9], [-7.83, 4.54, 7.92], [-0.0, 0.01, 9.32], [-9.4, 3.31, 10.08], [-9.4, 6.62, 11.32], [-7.83, 3.31, 11.4], [-7.83, 5.31, 11.36], [-7.83, 1.31, 11.36], [0.0, 3.31, 12.66], [0.0, 0.0, 13.36], [0.0, 3.31, 14.67], [-7.83, 0.0, 14.67], [-7.83, 2.01, 14.67], [-7.83, 4.62, 14.67], [0.0, 0.0, 15.97], [0.0, 3.31, 16.67], [0.0, 0.0, 17.98], [-7.83, 3.31, 17.98], [-7.83, 5.32, 17.98], [-7.83, 1.31, 17.98], [0.0, 3.31, 19.29], [0.0, 0.0, 19.99], [-0.01, 3.17, 21.27], [-7.83, 6.59, 21.31], [-7.74, 2.0, 21.24], [-7.88, 4.58, 21.46], [-0.0, 0.16, 22.55], [-9.31, 2.87, 23.23], [-9.28, 0.88, 24.53], [-8.18, 3.95, 24.32], [-8.06, 5.9, 24.36], [-7.52, 1.85, 24.85], [-0.77, 4.48, 25.05], [-0.2, 2.1, 44.48], [-7.48, 1.78, 43.53], [-1.07, 0.88, 43.4], [-9.05, 6.18, 43.53], [-1.99, 6.2, 42.33], [-0.45, 1.75, 41.95], [-9.01, 6.25, 40.81], [-8.99, 2.96, 40.83], [-7.41, 1.87, 40.83], [-0.33, 1.92, 39.41], [-1.9, 6.32, 39.56], [-1.16, 4.06, 38.17], [-1.16, 0.75, 38.17], [-8.99, 6.27, 38.17], [-1.94, 6.27, 36.84], [-0.38, 1.86, 36.84], [-8.99, 6.27, 35.52], [-2.72, 5.17, 35.52], [-1.16, 4.06, 35.52], [-0.38, 1.86, 34.19], [-1.94, 6.27, 34.19], [-1.16, 4.06, 32.86], [-1.16, 0.75, 32.86], [-8.99, 6.27, 32.86], [-1.96, 6.28, 31.52], [-0.38, 1.85, 31.52], [-8.99, 6.28, 30.2], [-2.71, 5.16, 30.2], [-1.13, 4.06, 30.23], [-0.36, 1.88, 28.84], [-1.87, 6.21, 28.85], [-1.1, 4.14, 27.59], [-1.19, 0.8, 27.55], [-9.04, 6.24, 27.52], [-0.54, 1.86, 26.15], [-3.34, 4.31, 44.48], [-1.21, 3.99, 43.53], [-4.2, 3.09, 43.4], [-2.79, 1.77, 43.53], [-5.12, 1.79, 42.33], [-3.58, 3.96, 41.95], [-2.74, 1.83, 40.81], [-2.72, 5.17, 40.83], [-1.15, 4.08, 40.83], [-3.46, 4.13, 39.41], [-5.04, 1.9, 39.56], [-4.29, 6.27, 38.17], [-4.29, 2.96, 38.17], [-2.72, 1.86, 38.17], [-5.07, 1.86, 36.84], [-3.51, 4.06, 36.84], [-2.72, 1.86, 35.52], [-5.86, 0.75, 35.52], [-4.29, 6.27, 35.52], [-3.51, 4.06, 34.19], [-5.07, 1.86, 34.19], [-4.29, 6.27, 32.86], [-4.29, 2.96, 32.86], [-2.72, 1.86, 32.86], [-5.05, 1.85, 31.53], [-3.51, 4.06, 31.51], [-2.72, 1.85, 30.21], [-5.88, 0.77, 30.23], [-4.29, 6.26, 30.14], [-3.39, 4.06, 28.83], [-5.15, 1.85, 28.86], [-4.37, 6.25, 27.62], [-4.23, 2.96, 27.59], [-2.82, 1.7, 27.74], [-3.33, 3.69, 26.12], [-6.47, 6.52, 44.48], [-4.35, 6.2, 43.53], [-7.33, 5.29, 43.4], [-5.92, 3.98, 43.53], [-8.25, 3.99, 42.33], [-6.71, 6.16, 41.95], [-5.88, 4.04, 40.81], [-5.86, 0.75, 40.83], [-4.28, 6.29, 40.83], [-6.59, 6.34, 39.41], [-8.17, 4.11, 39.56], [-7.42, 1.86, 38.17], [-7.42, 5.17, 38.17], [-5.86, 4.06, 38.17], [-8.21, 4.06, 36.84], [-6.64, 6.27, 36.84], [-5.86, 4.06, 35.52], [-8.99, 2.96, 35.52], [-7.42, 1.86, 35.52], [-6.64, 6.27, 34.19], [-8.21, 4.06, 34.19], [-7.42, 1.86, 32.86], [-7.42, 5.17, 32.86], [-5.86, 4.06, 32.86], [-8.19, 4.09, 31.51], [-6.61, 6.3, 31.58], [-5.88, 4.05, 30.21], [-8.98, 2.97, 30.2], [-7.44, 1.88, 30.24], [-6.75, 6.29, 29.0], [-8.23, 4.06, 28.81], [-7.47, 1.8, 27.52], [-7.35, 5.24, 27.57], [-5.74, 4.18, 27.73], [-6.5, 6.46, 26.49]], "largest_force_eV_per_A": 0.114}, "notes_on_the_results": {"warnings": ["LaAlO₃'s bare levels, and so the dipole, are those of its partly filled plane, and may be far from a real surface's. So may the line-up, where the crystals hardly bond.", "The joined cell has rearranged, moving an atom of F in ZnF₂ by 2.5 Å, and another search could end elsewhere.", "The crystals have begun to react or mix, and the values include that. These atoms have lost at least half of their shortest bonds to their own crystal, and are bonded to the other: 3 F of ZnF₂ (from Zn to Al) and 1 Zn of ZnF₂ (from F to O)."]}, "run_times": ["structure search with the learned potential PET-MAD and D3 (213 atoms): 1,183 s on 16 vCPUs (AMD EPYC).", "r²SCAN+rVV10 potentials and edges of a bulk crystal in our DFT code, 2 runs (5 to 6 atoms): 4 to 5 s each on 16 vCPUs (AMD EPYC).", "HSE06 band edges of a bulk crystal in our DFT code, 2 runs (5 to 6 atoms): 5 to 7 s each on 16 vCPUs (AMD EPYC).", "r²SCAN+rVV10 relaxation of a slab in our DFT code, 3 runs (105 to 213 atoms): 61 to 1,049 s each on 16 vCPUs (AMD EPYC).", "r²SCAN+rVV10 single point of a slab in our DFT code, 3 runs (105 to 213 atoms): 55 to 155 s each on 16 vCPUs (AMD EPYC, Intel Xeon)."]}